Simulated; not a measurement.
{"series": "Adsorption of SiHx on Si(111), with one H on each top Si atom", "what_changes": "the number of H", "about": "These values are gathered from the members' own records, and the series may have further members that aren't given here. A pair of members is compared in the methods that have both. The methods disagree on it if two put it in opposite orders, each by more than any stated margin, and it's otherwise too close to tell if one is within that margin. Signs are counted likewise. A percentage is null where the mean size is within the margin. Agreement between methods doesn't show that they're right.", "quantities": [{"quantity": "adsorption energy, in eV", "methods_and_checks": ["Plane-wave PAW DFT, with one adsorbate in a periodic slab's cell. A learned potential proposed the poses, r²SCAN+rVV10 relaxed the best, and the other functionals took its lowest structure, which they relaxed again on metals and left as it was elsewhere, so another form may be lower in them. Each value is for the lowest structure found in which the adsorbate stays whole, counted from the clean slab and the free adsorbate, and is negative for binding. A member that reacted in every start, or in effect in its lowest structure, is missing. Reactions weren't searched for and no barrier was calculated, so a member with no remark on a lower product may be only metastable too. Members can also differ in their cell, as each one's coverage shows, and unlike surfaces in their slab's thickness and in how fully they're ended."], "members": [{"member": "SiH3", "note": "0.9 per nm²; no bond to the surface; the search also met a lower product of a reaction, at -0.67 eV in r²SCAN+rVV10; its class is unchecked against measurements", "r²SCAN+rVV10": -0.21, "rev-vdW-DF2": -0.23, "RPBE-D3": -0.18, "HSE06-D3": -0.37, "ωB97M-V": -0.24}, {"member": "SiH4", "note": "0.9 per nm²; no bond to the surface; its class is unchecked against measurements", "r²SCAN+rVV10": -0.12, "rev-vdW-DF2": -0.14, "RPBE-D3": -0.14, "HSE06-D3": -0.21, "ωB97M-V": -0.17}], "agreement": {"margin": 0.05, "all methods": {"on_each_member's_sign": {"agree": 2, "disagree": 0}, "on_each_pair's_order": {"agree": 0, "disagree": 0, "too_close_to_tell": 1}}, "rev-vdW-DF2 against r²SCAN+rVV10": {"on_each_member's_sign": {"agree": 2, "disagree": 0}, "on_each_pair's_order": {"agree": 1, "disagree": 0}, "mean_difference": -0.02, "mean_absolute_difference_as_percent_of_the_mean_size": 12.1, "mean_absolute_difference_in_changes_between_members_as_percent_of_their_mean_size": 0.0}, "RPBE-D3 against r²SCAN+rVV10": {"on_each_member's_sign": {"agree": 2, "disagree": 0}, "on_each_pair's_order": {"agree": 0, "disagree": 0, "too_close_to_tell": 1}, "mean_difference": 0.005, "mean_absolute_difference_as_percent_of_the_mean_size": 15.2, "mean_absolute_difference_in_changes_between_members_as_percent_of_their_mean_size": 55.6}, "HSE06-D3 against r²SCAN+rVV10": {"on_each_member's_sign": {"agree": 2, "disagree": 0}, "on_each_pair's_order": {"agree": 1, "disagree": 0}, "mean_difference": -0.125, "mean_absolute_difference_as_percent_of_the_mean_size": 75.8, "mean_absolute_difference_in_changes_between_members_as_percent_of_their_mean_size": 77.8}, "ωB97M-V against r²SCAN+rVV10": {"on_each_member's_sign": {"agree": 2, "disagree": 0}, "on_each_pair's_order": {"agree": 1, "disagree": 0}, "mean_difference": -0.04, "mean_absolute_difference_as_percent_of_the_mean_size": 24.2, "mean_absolute_difference_in_changes_between_members_as_percent_of_their_mean_size": 22.2}}}]}